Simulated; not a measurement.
{"reaction": "SiCl(CH3)3 + Si(OH)(NH2)3 → Si(CH3)3(OSi(NH2)3) + HCl", "site": "Si(OH)(NH2)3 stands for a silanol on nitride. The surface is silicon nitride.", "what": "Exchange. It breaks Si–Cl and H–O, and makes Si–O and H–Cl.", "about": "In area-selective deposition, unwanted growth often starts at a few sites or flaws of the surface that should stay bare. This is one first reaction at such a site, of a precursor, a fragment of one, an inhibitor, a co-reactant or a by-product. The second reactant is a small molecule that stands for one site of a surface, and its other groups only cap the bonds that would go on into the solid. It's free in the gas, so it lacks the solid's stiffness, crowding and neighbouring sites, and a cap that bends round and binds can set a value or a trend. Each molecule is taken as a monomer, though some dimerise, as many of Al's do. The entropies and rates are those of two free molecules, so they don't give a chance of sticking to a surface. The reaction was listed by rule, so the same pair may react faster in another way, and its molecules may never have been made. A complex may be held by a cap, and needn't be the lowest. Formulas show which atoms were joined at the start, and no multiple bonds.", "method": {"program": "PySCF 2.15.1, in Gaussian basis sets with density fitting. Elements beyond Kr have scalar-relativistic core potentials, and lighter ones no relativity.", "search": "The learned potential OrbMol-v2 searched each molecule's shapes, conformers and spins. It sought the path from random guesses with the bonds half made, and by drawing the free molecules together, and followed each saddle down on both sides. Isomers of one complex are taken to interconvert freely.", "structures": "The lowest few forms of each molecule and the lowest path's saddles were relaxed in ωB97X-D3(BJ), in def2-TZVP with def2-SVP on C and H. So were that path's intermediates, and the reactants' complex and the deepest one where the potential binds them by over 34 kJ/mol, in one whole spin. That functional also gave the harmonic vibrations (by finite differences), the dipoles, the Mayer bond orders and the Hirshfeld charges, whose free atoms are spherical, spin-restricted Hartree–Fock ones.", "energies": "Single points on those structures in def2-TZVPD, with no counterpoise correction. ωB97M-V is the main method, and each molecule has the spin that is lowest in it. Open shells are unrestricted, and so is a singlet saddle, pair's complex or molecule with a partly filled d shell, where ωB97X-D3(BJ) finds that lower. Those states were tested for stability only in that functional, from which the others start. The d⁰ molecules of Cr, Ru and Os were tested too, unless a doubt says otherwise, but are taken as open shells only where all four functionals prefer that by 8 kJ/mol or more, since exact exchange favours it. Other singlet molecules are restricted and untested. r²SCAN has no exact exchange, and usually puts barriers too low. Spin–orbit coupling is left out, but for the levels of free O, OH and halogen atoms, which are from separate first-order PBE0 runs in our DFT code.", "CCSD(T)": "On restricted Hartree–Fock orbitals with a frozen core, in def2-TZVPP, plus MP2's change on going to def2-QZVPP. It isn't extrapolated to a complete basis. Transition metals' outer s and p shells, and the d shells of Ga to Br and In to I, are correlated in these valence bases with no counterpoise correction, which overbinds their saddles and complexes (by up to 26 kJ/mol, or 39%, in a few tests in MP2).", "thermal_terms": "Ideal gases at 1 bar, of rigid rotors with unscaled harmonic vibrations, each in one conformer. The entropy of modes under about 100 cm⁻¹ is damped by Grimme's formula. All the methods share these terms.", "rates": "Transition-state theory from the free reactants over each saddle, with Eckart's tunnelling. That is in series with their meeting, as hard spheres 5 Å across, and with the products' parting, by detailed balance with such a meeting (or for a single product, with its falling apart at kT/h). They're forward rates, in the limit of high pressure, with any complex in a steady state. An error of 10 kJ/mol changes one eightfold at 300 °C. The shared entropies' error can be tenfold too, and isn't in the spread."}, "known_errors": ["Against measurements on small molecules, ωB97M-V missed three of our five marks. Its reaction enthalpies are off by 7 kJ/mol on average (8%) in 27 cases with no transition metal, which passed, and by 20 (24%) in 14 with one, which missed. Its 16 rates of abstraction are off threefold on average, which passed. Its 12 other rates are off twentyfold, and their changes between like cases by 106%, which missed. The worst are its only two of transition metals: Ti(NMe2)4 with NH3 is ten million times too slow, for no known reason, and Fe(CO)4 with H2, which changes spin, 20,000 times too fast. Its 20 activation energies are off by 7 kJ/mol (42%), which missed. In that order CCSD(T), which lacks that Ti case, is off by 6%, 16%, elevenfold, eightfold and 21%. Four more cases have no calculated rate. Nearly all the rates are of silanes and germanes, and none is of Mo, W, Ru, Rh or Ir, nor of an exchange between centres, a silylation, an addition to an oxo or a transfer of O.", "In 47 random cases with a rate, most of them small, a separate search from other random starts gave one over ten times higher in 1 (2%), by 300,000 times, and over ten times lower in 2.", "DFT refines only the potential's lowest saddle for a stage, unless that fails. ", "No site's model was checked against a measurement on a surface. So a small difference between two sites may be chance."], "molecules": {"SiCl(CH3)3": {"spin": "singlet", "reacting_bonds": ["Si–Cl 2.08 Å, order 1.09"], "charges_e": ["Si +0.39"], "dipole_D": 2.32, "symmetry_number": 3}, "Si(OH)(NH2)3": {"spin": "singlet", "reacting_bonds": ["H–O 0.96 Å, order 0.94"], "dipole_D": 1.44, "symmetry_number": 1}, "Si(CH3)3(OSi(NH2)3)": {"spin": "singlet", "reacting_bonds": ["Si–O 1.65 Å, order 1.10"], "charges_e": ["Si +0.45"], "dipole_D": 0.87, "symmetry_number": 1}, "HCl": {"spin": "singlet", "reacting_bonds": ["H–Cl 1.28 Å, order 0.99"], "dipole_D": 1.26, "symmetry_number": 1}}, "reaction_enthalpy_at_298_K_kJ_mol": {"ωB97M-V": -14.2, "PW6B95-D3(BJ)": -13.7, "PBE0-D3(BJ)": -8.5, "r²SCAN-D4": -12.6, "CCSD(T)": -17.1, "range": "8.6 kJ/mol, 65% of their mean size", "signs": "agree"}, "of_which_zero_point_kJ_mol": -9.3, "reaction_entropy_at_298_K_J_mol_K": -28.0, "ωB97M-V_reaction_free_energy_at_1_bar_kJ_mol": {"100 °C": -2.9, "200 °C": 1.1, "300 °C": 5.1, "400 °C": 9.2}, "paths": [{"whole_spin": "singlet", "tries": 224, "path": "The lowest found. A lower one may exist.", "stages": [{"saddle_between": "the reactants' complex and the products' complex, by descents on the potential, whose saddle is like this one", "imaginary_mode_cm-1": "136i", "enthalpy_over_the_free_reactants_at_298_K_kJ_mol": {"ωB97M-V": 86.3, "PW6B95-D3(BJ)": 86.4, "PBE0-D3(BJ)": 89.2, "r²SCAN-D4": 89.3, "range": "3.0 kJ/mol, 3% of their mean size", "signs": "agree"}, "of_which_zero_point_kJ_mol": 5.3, "entropy_at_298_K_J_mol_K": -185.9, "parting": ["Si–Cl 2.38 Å, order 0.69", "H–O 0.98 Å, order 0.86"], "forming": ["Si–O 2.03 Å, order 0.53", "H–Cl 2.16 Å, order 0.09"], "charge_on_the_first_reactants_atoms_e": -0.22, "structure_Å": "C 0.00 0.00 0.00; H -0.22 -0.10 -1.07; H -0.56 -0.78 0.54; H 1.07 -0.21 0.17; Si -0.53 1.68 0.72; C -2.34 1.88 0.32; H -2.85 0.91 0.44; H -2.49 2.21 -0.72; H -2.81 2.62 0.99; C -0.20 1.34 2.54; H -0.51 0.31 2.78; H -0.72 2.05 3.19; H 0.88 1.41 2.75; Cl -0.14 3.98 1.20; N 2.30 0.97 -2.18; H 1.93 0.06 -1.99; H 2.92 1.01 -2.97; Si 1.97 2.35 -1.25; N 2.43 3.72 -2.15; H 2.83 4.53 -1.69; H 2.09 3.93 -3.07; N 2.62 2.31 0.31; H 3.52 1.90 0.51; H 2.29 2.95 1.02; O 0.28 2.44 -0.98; H 0.04 3.38 -0.87"}]}], "rates": {"°C": [100, 200, 300, 400], "log10_rate_constant_cm3_per_molecule_and_s": {"ωB97M-V": [-28.3, -25.7, -24.0, -22.7], "PW6B95-D3(BJ)": [-28.3, -25.7, -24.0, -22.7], "PBE0-D3(BJ)": [-28.7, -26.0, -24.2, -23.0], "r²SCAN-D4": [-28.7, -26.0, -24.2, -23.0], "range": [0.4, 0.3, 0.2, 0.3]}, "ωB97M-V_log10_chance_per_collision": [-18.8, -16.2, -14.6, -13.4], "ωB97M-V_limited_at_300_°C_by": "a saddle", "ωB97M-V_tunnelling_factor_at_the_highest_saddle": [1.0, 1.0, 1.0, 1.0]}, "run_times": ["search over shapes, conformers and spins, with the learned potential OrbMol-v2, 4 runs (2 to 24 atoms): 10 to 97 s each on 4 vCPUs (AMD EPYC, Intel Xeon).", "ωB97X-D3(BJ) relaxations and vibrations, and single points in four functionals, in PySCF, 2 runs (12 to 14 atoms): 212 to 279 s each on 8 vCPUs (AMD EPYC, Intel Xeon).", "ωB97X-D3(BJ) relaxations and vibrations, and single points in four functionals, in PySCF (24 atoms): 1,350 s on 16 vCPUs (AMD EPYC).", "ωB97X-D3(BJ) relaxations and vibrations, and single points in four functionals, in PySCF (2 atoms): 8 s on 4 vCPUs (AMD EPYC).", "search for a reaction's path, with the learned potential OrbMol-v2, 2 runs (26 atoms): 889 to 1,569 s each on 16 vCPUs (AMD EPYC).", "ωB97X-D3(BJ) saddle search and vibrations, and single points in four functionals, in PySCF (26 atoms): 2,077 s on 16 vCPUs (AMD EPYC).", "ωB97X-D3(BJ) relaxation of a complex, in PySCF (26 atoms): 1,300 s on 16 vCPUs (AMD EPYC).", "CCSD(T) in a triple-zeta basis, and MP2 in that and a quadruple-zeta one, in PySCF (14 atoms): 504 s on 16 vCPUs (AMD EPYC).", "CCSD(T) in a triple-zeta basis, and MP2 in that and a quadruple-zeta one, in PySCF (12 atoms): 577 s on 8 vCPUs (AMD EPYC).", "CCSD(T) in a triple-zeta basis, and MP2 in that and a quadruple-zeta one, in PySCF (24 atoms): 7,402 s on 32 vCPUs (AMD EPYC).", "CCSD(T) in a triple-zeta basis, and MP2 in that and a quadruple-zeta one, in PySCF (2 atoms): 4 s on 4 vCPUs (AMD EPYC)."]}